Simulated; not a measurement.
{"material": "amorphous Si₅₉Y₄₁ oxynitride with 29% N", "family": "silicate, aluminate and oxynitride glasses", "design": {"Al": 0, "Mg": 0, "Sr": 0, "La": 0, "Y": 41, "Sc": 0, "Ta": 0, "Ti": 0, "nitrogen": 29}, "nominal_atomic_percent": {"Si": 22.98, "Y": 15.97, "O": 43.35, "N": 17.71}, "method": "One small cell of this glass, which a learned potential quenched from the melt. r²SCAN in the DFT code relaxed the atoms without spin, in a cell whose volume the potential had set, and HSE06 was run on the result. A gap lies between a cell's highest filled and lowest empty levels at Γ, so tail and defect states count. The formation energy is from the elements' crystals and O₂ and N₂ molecules, with no correction. The quench is many orders of magnitude faster than any real melt's, and the glass has no hydrogen or pores, so a deposited film may be denser or lighter. This composition may crystallise, unmix or lose nitrogen when it is really melted.", "check_against_measurements": "None of these values has been checked against measurements.", "atoms_in_the_cell": {"N": 14, "O": 35, "Si": 19, "Y": 12}, "shows_crystalline_order": false, "formation_energy_ev_per_atom": -2.712, "r2scan_gap_ev": 4.038, "hse06_gap_ev": 4.944, "relaxation": {"converged": true, "steps": 10, "energy_change_ev": -0.199, "largest_force_left_ev_per_angstrom": 0.018}, "structure_from_the_learned_potential": {"cubic_cell_side_angstrom": 10.127, "positions_angstrom": {"N": [[1.702, 9.249, 5.537], [6.319, 4.526, 8.786], [0.037, 5.701, 8.259], [3.957, 8.438, 4.095], [4.376, 3.186, 7.337], [7.823, 7.128, 9.305], [1.083, 0.74, 9.332], [1.353, 1.987, 1.554], [8.386, 10.1, 2.476], [5.165, 5.632, 6.288], [2.632, 5.914, 9.66], [5.016, 6.977, 8.934], [1.132, 9.477, 2.858], [4.751, 0.98, 1.902]], "O": [[9.724, 5.338, 5.423], [8.576, 0.279, 8.675], [2.115, 6.549, 4.462], [1.44, 3.64, 9.467], [6.957, 9.535, 4.869], [4.3, 1.268, 9.299], [6.876, 3.496, 6.432], [7.45, 1.812, 4.069], [9.635, 3.339, 3.085], [6.181, 3.531, 2.388], [4.315, 2.573, 4.0], [9.695, 8.993, 0.62], [3.197, 7.554, 6.739], [1.831, 4.413, 6.588], [9.481, 0.199, 4.939], [3.895, 0.575, 6.675], [6.67, 1.942, 0.174], [1.883, 4.084, 3.432], [6.084, 9.504, 0.042], [9.181, 7.617, 2.776], [8.37, 7.543, 6.812], [2.939, 8.704, 9.589], [9.279, 2.615, 0.009], [3.955, 7.575, 1.429], [3.913, 3.526, 1.327], [0.119, 8.423, 8.39], [9.5, 3.311, 6.96], [4.78, 5.733, 3.176], [6.183, 7.778, 2.944], [5.661, 8.184, 6.575], [7.418, 5.36, 3.656], [1.371, 1.657, 4.263], [6.262, 1.066, 7.587], [6.481, 5.874, 1.063], [0.332, 5.558, 0.998]], "Si": [[0.278, 4.694, 6.822], [0.929, 0.064, 4.41], [4.719, 1.572, 7.656], [1.085, 2.734, 3.028], [6.48, 6.044, 9.465], [4.589, 7.415, 2.935], [4.689, 2.644, 2.405], [9.16, 7.1, 8.177], [5.698, 4.283, 7.196], [1.036, 5.331, 9.706], [0.748, 2.268, 0.009], [6.228, 5.17, 2.561], [2.666, 7.937, 5.096], [9.911, 9.774, 9.308], [4.708, 6.999, 7.165], [5.485, 0.862, 0.349], [9.767, 9.085, 2.29], [3.576, 7.252, 9.956], [8.075, 0.303, 4.123]], "Y": [[3.332, 4.413, 5.1], [3.717, 3.965, 9.426], [2.548, 0.048, 1.203], [8.366, 3.632, 4.97], [2.229, 9.54, 7.665], [7.877, 2.523, 8.363], [7.089, 7.258, 5.051], [4.89, 0.353, 4.599], [6.897, 9.098, 8.068], [0.406, 5.788, 3.212], [7.438, 8.15, 1.247], [8.081, 2.204, 1.827]]}}, "structure_relaxed_by_dft": {"cubic_cell_side_angstrom": 10.127, "positions_angstrom": {"N": [[1.685, 9.233, 5.57], [6.378, 4.516, 8.762], [10.06, 5.649, 8.276], [4.007, 8.422, 4.179], [4.423, 3.237, 7.263], [7.735, 7.174, 9.245], [1.134, 0.737, 9.339], [1.48, 1.99, 1.552], [8.358, 10.07, 2.531], [5.175, 5.684, 6.3], [2.396, 6.003, 9.791], [4.842, 6.728, 9.016], [1.108, 9.482, 2.881], [4.768, 0.998, 1.806]], "O": [[9.774, 5.245, 5.407], [8.647, 0.382, 8.663], [2.138, 6.538, 4.482], [1.4, 3.649, 9.472], [7.01, 9.453, 5.005], [4.342, 1.255, 9.19], [6.972, 3.61, 6.41], [7.275, 1.692, 4.124], [9.649, 3.137, 3.101], [6.185, 3.524, 2.357], [4.282, 2.578, 3.886], [9.675, 9.063, 0.622], [3.154, 7.542, 6.782], [1.886, 4.473, 6.688], [9.494, 0.335, 4.941], [3.963, 0.628, 6.601], [6.7, 1.929, 0.109], [1.857, 4.088, 3.446], [6.112, 9.508, 10.041], [9.201, 7.595, 2.702], [8.371, 7.472, 6.75], [2.973, 8.729, 9.586], [9.316, 2.556, 0.089], [3.89, 7.602, 1.482], [3.96, 3.592, 1.207], [0.05, 8.415, 8.394], [9.595, 3.248, 6.963], [4.825, 5.759, 3.194], [6.179, 7.848, 2.927], [5.604, 8.188, 6.763], [7.434, 5.353, 3.658], [1.482, 1.634, 4.262], [6.345, 1.179, 7.492], [6.481, 5.892, 1.068], [0.1, 5.403, 1.037]], "Si": [[0.307, 4.675, 6.838], [0.946, 0.076, 4.431], [4.785, 1.635, 7.593], [1.136, 2.698, 3.032], [6.455, 6.02, 9.47], [4.602, 7.436, 2.951], [4.664, 2.666, 2.296], [9.108, 7.076, 8.159], [5.75, 4.317, 7.165], [0.874, 5.288, 9.77], [0.792, 2.255, 0.044], [6.252, 5.157, 2.557], [2.667, 7.927, 5.137], [9.934, 9.793, 9.295], [4.646, 6.983, 7.253], [5.502, 0.859, 0.248], [9.75, 9.08, 2.291], [3.466, 7.24, 10.016], [8.057, 0.255, 4.179]], "Y": [[3.308, 4.417, 5.114], [3.663, 4.173, 9.338], [2.545, 0.03, 1.229], [8.475, 3.483, 4.995], [2.33, 9.626, 7.667], [7.943, 2.616, 8.404], [6.911, 7.162, 5.125], [4.995, 0.423, 4.558], [7.048, 9.218, 7.92], [0.375, 5.786, 3.236], [7.421, 8.163, 1.211], [8.03, 2.142, 1.835]]}}, "run_times": ["a learned potential's quench at 7 K/ps in LAMMPS, 4 melts to a run, 4 runs (398 atoms): 3,641 to 5,373 s each on 4 vCPUs (AMD EPYC, Intel Xeon).", "a learned potential's quench of 6 small cells in LAMMPS (82 atoms): 264 s on 4 vCPUs (AMD EPYC).", "r²SCAN relaxation, 6 runs (80 to 82 atoms): 18 to 67 s each on 16 vCPUs (AMD EPYC, Intel Xeon).", "r²SCAN single point, 6 runs (80 to 82 atoms): 5 to 12 s each on 16 vCPUs (AMD EPYC, Intel Xeon).", "HSE06 single point, 6 runs (80 to 82 atoms): 13 to 27 s each on 16 vCPUs (AMD EPYC, Intel Xeon)."]}